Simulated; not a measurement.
{"formula": "Y4AlGe4", "space_group": "C2/m", "property": "plasma frequency and Fermi velocity", "method": {"name": "r²SCAN", "program": "The DFT code and BoltzTraP2 26.3.1", "known_error": "In our tests on 28 metals, its plasma frequencies missed the measured ones by 13% in the median and were mostly too high, most of all in the magnets Fe and FeSn, at 1.7 and 2.6 times the measured."}, "notes": ["BoltzTraP2 interpolated the bands from 2225 irreducible k-points. The sums over the Fermi surface are at 300 K, without spin–orbit coupling. The plasma frequency is Drude's, unscreened. All electrons are taken to have one mean free path λ, which isn't calculated. Correlations that make electrons heavier are left out."], "values": {"plasma_frequency_eV": 2.87, "rms_fermi_velocity_1e5_m_per_s": 4.14, "resistivity_times_mean_free_path_1e-16_ohm_m2": 26.8, "lowest_plasma_frequency_eV": 2.51, "highest_plasma_frequency_eV": 3.36, "resistivity_times_mean_free_path_along_best_axis_1e-16_ohm_m2": 20.5, "resistivity_times_mean_free_path_along_worst_axis_1e-16_ohm_m2": 34.1}, "structure": {"cell": {"a": 10.648, "b": 4.174, "c": 9.499, "beta": 110.71}, "sites": [["Y", "4i", 0.1024, 0, 0.3826], ["Y", "4i", 0.2513, 0, 0.8427], ["Al", "2a", 0, 0, 0], ["Ge", "4i", 0.3787, 0, 0.3903], ["Ge", "4i", 0.4578, 0, 0.1563]], "relaxed_in": "r²SCAN", "starting_structure": "a guess, made by putting other elements into another crystal's structure, and relaxing or resizing it with learned potentials"}, "ground_state": {"method": "r²SCAN", "program": "dft", "energy_above_hull_meV_per_atom": 8, "magnetic_order": "none"}, "notes_on_the_results": {"notes": ["The plasma frequency is 3.36 eV at 11° from [10−1], 2.65 at 4° from [101] and 2.51 along b, with a root mean square of 2.87. On their own k-mesh, these sums have 0.40 states per eV and atom at the Fermi level.", "The resistivity times λ is 20.5 × 10⁻¹⁶ Ω m² at 11° from [10−1], 29.5 at 4° from [101] and 34.1 along b, with a harmonic mean of 26.8."]}, "run_times": {"this_property": ["r²SCAN single point with band energies, 7 runs (9 atoms, 240 k-points): from 6 s (bands at 111 k-points) to 48 s (bands at 2,225 k-points) on 16 vCPUs (AMD EPYC), summing to 2.4 min.", "BoltzTraP2, band interpolation and Boltzmann transport, 4 runs (9 atoms): from 3 s (4 bands, 111 irreducible k-points) to 32 s (6 bands, 2,225 irreducible k-points) on 4 vCPUs (AMD EPYC), summing to 44 s.", "Together these used 41 vCPU-minutes."]}}